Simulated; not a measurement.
{"formula": "NiRh2Se4", "space_group": "Fd-3m", "property": "magnetic ground state among collinear orders", "method": {"name": "r²SCAN", "program": "dft", "known_error": "On metals of V to Ni other than oxides and halides in our tests, it told rightly whether a magnet has a net moment or is an antiferromagnet in 82 of 96, made strong magnets' net moments 14% too large on average, and gave moments to 13 of 22 that have no magnetic order. Its competing phases and elements may have used any of our builds. Put on one zero, their energies agreed within 0.13 meV per atom in nine of ten, but about one magnetic run in fifty ended in another state."}, "structure": {"origin_choice": 2, "cell": {"a": 10.16}, "sites": [["Ni", "8a", 0.125, 0.125, 0.125], ["Rh", "16d", 0.5, 0.5, 0.5], ["Se", "32e", 0.2553, 0.2553, 0.2553]], "relaxed_in": "r²SCAN", "starting_structure": "a guess, made by putting other elements into another crystal's structure, and relaxing or resizing it with learned potentials"}, "values": {"magnetic_order": "none", "kind_of_order_is_decided_in_this_method": true, "net_moment_μB_per_formula_unit": 0.0}, "ground_state": {"method": "r²SCAN", "program": "dft", "energy_above_hull_meV_per_atom": 0}, "notes_on_the_results": {"notes": ["No lower state came from starting with parallel or opposed spins."]}}